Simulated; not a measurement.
{"formula": "Cs2KGdBr6", "space_group": "Fm-3m", "property": "magnetic ground state among collinear orders", "method": {"name": "r²SCAN+rVV10", "program": "our DFT code", "known_error": "On compounds whose moments are Gd's in our tests, it told rightly whether a magnet has a net moment or is an antiferromagnet in 74 of 88, and gave a net moment to 14 of the 68 antiferromagnets. Its competing phases and elements may have used any of our builds. Put on one zero, their energies agreed within 0.13 meV per atom in nine of ten, but about one magnetic run in fifty ended in another state."}, "notes": ["The moments are spins alone, and a site's is that within a sphere whose radius is about 0.4 of its atom's shortest bond.", "The gap of a halide in r²SCAN+rVV10 is typically 25 to 35% too narrow, by our tests."], "caution": "Some of these results are doubtful; see the notes after them.", "structure": {"cell": {"a": 11.69}, "sites": [["Cs", "8c", 0.25, 0.25, 0.25], ["K", "4a", 0, 0, 0], ["Gd", "4b", 0.5, 0.5, 0.5], ["Br", "24e", 0.2612, 0, 0]], "relaxed_in": "r²SCAN+rVV10", "starting_structure": "a guess, made by putting other elements into another crystal's structure, and relaxing or resizing it with learned potentials"}, "values": {"magnetic_order": "ferromagnetic", "kind_of_order_is_decided_in_this_method": false, "net_moment_μB_per_formula_unit": 7.0, "magnetisation_T": 0.2, "site_moments_μB": {"Gd": 6.96}}, "ground_state": {"method": "r²SCAN+rVV10", "program": "our DFT code", "energy_above_hull_meV_per_atom": 26}, "repeats": [{"of": "relaxation and ground state", "report": ["VASP relaxed Cs₂KGdBr₆ again in r²SCAN+rVV10, from our DFT code's structure but with its own starting spins, with VASP's own PAW files and energies of the elements. Our DFT code's values are in brackets.", "It has space group Fm-3m, with a = 11.697 Å (11.690 Å), and no atom shifted by more than 0.001 Å within the cell.", "Formation energy: −2.096 eV per atom (−2.092).", "Volume: 40.01 Å³ per atom (39.94).", "Gap: 3.57 eV (3.77).", "Net moment: 7.00 μB per formula unit (7.00).", "Largest site moment: 6.96 μB (6.96).", "Magnetism: undecided, since the lowest states are too close to rank with confidence. One has opposed spins and no net moment, and the results here are for another, which is ferromagnetic, with a net moment of 7.00 μB per formula unit (μ₀M = 0.204 T). The moments within atomic spheres, whose radii are about 0.4 of each atom's shortest bond and so grow with it, are Gd 6.96 μB. The spins lie 8.3 Å or more apart and hardly couple, so they would be paramagnetic at all but the lowest temperatures.", "No state is clearly lower than this one, of those found from three collinear starts. On the structure relaxed from parallel spins, rougher runs with fewer k-points give the states these energies in meV per Gd, by the share of Gd–Gd pairs that are opposed: 2/3 at 8.27 Å, −0.4; half at 8.27 Å, −0.2; parallel, 0. With each relaxed and with the full k-points, the best other state lies 0.2 meV per Gd lower. That is within these runs' error, and here parallel spins are shown."], "run_times": {"this_calculation": ["VASP, r²SCAN+rVV10 single point, 5 runs (spin-polarised, light settings): from 3.0 min (10 atoms, 16 k-points) to 11 min (20 atoms, 16 k-points) on 4 vCPUs (AMD EPYC), summing to 32 min.", "The learned potential PET-OMat, finite-difference Hessian to precondition DFT's relaxation, 3 runs: from 6 s (10 atoms) to 7 s (20 atoms) on 4 vCPUs (AMD EPYC), summing to 19 s.", "VASP, r²SCAN+rVV10 relaxation, 3 runs (spin-polarised, 3 steps): from 7.6 min (10 atoms, 4×4×4 k-mesh) to 30 min (20 atoms, 32 k-points) on 16 vCPUs (AMD EPYC), summing to 46 min.", "VASP, r²SCAN+rVV10 single point with band energies (10 atoms, 4×4×4 k-mesh, bands at 24 k-points, spin-polarised): 4.7 min on 16 vCPUs (Intel Xeon).", "Together these used 16 vCPU-hours."]}}], "notes_on_the_results": {"notes": ["The magnetic order is undecided, since the lowest states are too close to rank with confidence. One of them has opposed spins and no net moment, and the values are for another. The spins lie 8.3 Å or more apart and hardly couple, so they would be paramagnetic at all but the lowest temperatures.", "This is the lowest state found from three collinear starts. With the full k-points, and relaxed only where that promised a gain, the best other state, in which the share of Gd–Gd pairs that are opposed is half at 8.27 Å, lies within 0.1 meV per Gd of it."]}}